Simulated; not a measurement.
{"series": "Single impacts of Ar at 35 eV on bare Mo(110), along the normal", "what_changes": "the aim", "about": "These values are gathered from the members' own records, and the series may have further members that aren't given here. A pair of members is compared in the methods that have both. The methods disagree on it if two put it in opposite orders, each by more than any stated margin, and it's otherwise too close to tell if one is within that margin. Signs are counted likewise. A percentage is null where the mean size is within the margin. Agreement between methods doesn't show that they're right.", "quantities": [{"quantity": "the share of its energy that the projectile takes away, in %", "methods_and_checks": ["Each value is from one trajectory of a neutral atom into a slab at rest, by Born–Oppenheimer dynamics in VASP in the functional that is named. In r²SCAN this method passed our check against measured scattering and trapping of noble gases on Pt and W, which doesn't test damage or sputtering. The periodic cells are small, which can change what leaves and the damage. Such cells were tested against much larger ones with Ar, on a learned potential. Where either cell lost an atom off its top, both lost as many in about 70%. The counts of broken bonds differed by 28% of their mean. Bonds are judged by distance."], "members": [{"member": "a point 0.1 Å from the highest Mo atom", "note": "In r²SCAN: The Ar is reflected, and keeps 8.59 eV (24.5% of its energy). Nothing else leaves within 702 fs. No bond is left broken or new. Its own record lists a doubt.", "r²SCAN": 24.5}, {"member": "a point 0.1 Å from the middle of the widest gap between the top atoms", "note": "In r²SCAN: The Ar is reflected, and keeps 4.32 eV (12.3% of its energy). Nothing else leaves within 432 fs. No bond is left broken or new.", "r²SCAN": 12.3}, {"member": "point 1 of an evenly scattered sequence", "note": "In r²SCAN: The Ar is reflected, and keeps 10.30 eV (29.4% of its energy). Nothing else leaves within 197 fs. No bond is left broken or new.", "r²SCAN": 29.4}]}, {"quantity": "the projectile's greatest depth beneath the host's highest atom, in Å", "methods_and_checks": ["Each value is from one trajectory of a neutral atom into a slab at rest, by Born–Oppenheimer dynamics in VASP in the functional that is named. In r²SCAN this method passed our check against measured scattering and trapping of noble gases on Pt and W, which doesn't test damage or sputtering."], "members": [{"member": "a point 0.1 Å from the highest Mo atom", "note": "Its own record lists a doubt.", "r²SCAN": -1.3}, {"member": "a point 0.1 Å from the middle of the widest gap between the top atoms", "r²SCAN": 0.66}, {"member": "point 1 of an evenly scattered sequence", "r²SCAN": -0.79}]}, {"quantity": "the greatest kinetic energy of any of the slab's atoms, in eV", "methods_and_checks": ["Each value is from one trajectory of a neutral atom into a slab at rest, by Born–Oppenheimer dynamics in VASP in the functional that is named. In r²SCAN this method passed our check against measured scattering and trapping of noble gases on Pt and W, which doesn't test damage or sputtering."], "members": [{"member": "a point 0.1 Å from the highest Mo atom", "note": "Its own record lists a doubt.", "r²SCAN": 23.4}, {"member": "a point 0.1 Å from the middle of the widest gap between the top atoms", "r²SCAN": 7.18}, {"member": "point 1 of an evenly scattered sequence", "r²SCAN": 13.01}]}, {"quantity": "the potential energy at the step with the greatest force on the projectile, in eV", "methods_and_checks": ["Single points in VASP on structures from one r²SCAN trajectory for each member, counted from the slab at rest and the projectile far away. All the methods share those structures, and what an impact leaves is partly chance, so their agreement doesn't make a jump between members a trend. No such energy has been checked against a measurement."], "members": [{"member": "a point 0.1 Å from the highest Mo atom", "note": "Its own record lists a doubt.", "r²SCAN": 25.92, "r²SCAN+rVV10": 25.73, "PBEsol": 24.85, "RPBE": 26.43}, {"member": "a point 0.1 Å from the middle of the widest gap between the top atoms", "r²SCAN": 17.68, "r²SCAN+rVV10": 17.41, "PBEsol": 16.14, "RPBE": 18.75}, {"member": "point 1 of an evenly scattered sequence", "r²SCAN": 19.23, "r²SCAN+rVV10": 19.02, "PBEsol": 18.16, "RPBE": 19.89}], "agreement": {"margin": 0.2, "all methods": {"on_each_member's_sign": {"agree": 3, "disagree": 0}, "on_each_pair's_order": {"agree": 3, "disagree": 0}}, "r²SCAN+rVV10 against r²SCAN": {"on_each_member's_sign": {"agree": 3, "disagree": 0}, "on_each_pair's_order": {"agree": 3, "disagree": 0}, "mean_difference": -0.223, "mean_absolute_difference_as_percent_of_the_mean_size": 1.1, "mean_absolute_difference_in_changes_between_members_as_percent_of_their_mean_size": 1.0}, "PBEsol against r²SCAN": {"on_each_member's_sign": {"agree": 3, "disagree": 0}, "on_each_pair's_order": {"agree": 3, "disagree": 0}, "mean_difference": -1.23, "mean_absolute_difference_as_percent_of_the_mean_size": 5.9, "mean_absolute_difference_in_changes_between_members_as_percent_of_their_mean_size": 5.7}, "RPBE against r²SCAN": {"on_each_member's_sign": {"agree": 3, "disagree": 0}, "on_each_pair's_order": {"agree": 3, "disagree": 0}, "mean_difference": 0.747, "mean_absolute_difference_as_percent_of_the_mean_size": 3.6, "mean_absolute_difference_in_changes_between_members_as_percent_of_their_mean_size": 6.8}}}]}